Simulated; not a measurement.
{"series": "Ir clusters on α-cristobalite SiO₂(101) with 4.9 NH₂ per nm²", "what_changes": "the number of atoms", "about": "These values are gathered from the members' own records, and the series may have further members that aren't given here. A pair of members is compared in the methods that have both. The methods disagree on it if two put it in opposite orders, each by more than any stated margin, and it's otherwise too close to tell if one is within that margin. Signs are counted likewise. A percentage is null where the mean size is within the margin. Agreement between methods doesn't show that they're right.", "quantities": [{"quantity": "heaped less flat, for the whole cluster (positive if flat is lower), in eV", "methods_and_checks": ["Slab DFT in our DFT code, on the lowest flat and heaped clusters that a search with learned potentials and DFT found. Each semilocal method relaxed those, and any hybrid's or VASP's values are single points. A positive binding is a gain. One that breaks or much stretches a bond of the slab counts as reacted, and is used only where no other was found, or where most clusters react. A cluster is heaped if an atom sits on top of others, or stands over 1.2 Å above one and clearly further from the slab, so an upright one counts. Any other is called flat, and can be tilted, puckered or even three-dimensional. Either may be a saddle. This method missed our own marks against measurements. In r²SCAN+rVV10, dimers' binding on metals had a median error of 47% (0.09 eV; always guessing the measured median gives 34%), too strong in 6 of 14, with the right sign in 10 of 11 changes over 0.1 eV. Lone atoms' binding, nearly all on metals, had a median error of 26% (0.53 eV; always guessing the measured median gives 15%), too strong in 21 of 26, with the right sign in 48 of 62 changes over 0.1 eV. Whether the flat cluster of six is the lower gave the observed wetting in 50 of 59 pairs, and wrongly said 'wets' in 9 and 'does not wet' in 0, while guessing that metals alone are wetted gets 50. No nitride, silica or passivated face was among these. The search can miss a form's lowest cluster, and the slab, its mesh or a sheet's cell can be too small. A search of twice the effort from another seed, on 25 random pairs whose surface mostly stays intact, ended over 0.1 eV lower for 8 of 129 structures and as much higher for 1 (by at most 1.2 eV, or 11% of that one's binding against free atoms). It found 6 forms that the first hadn't, and missed 3. With a denser mesh (and a metal one layer thicker) or a wider sheet, the binding per atom of 12 clusters of four against free atoms moved by at most 0.09 eV (2%). Heaped less flat moved by at most 0.11 eV (10% of its mean size), but for one case whose new search missed the lowest heap, by 2.0 eV."], "members": [{"member": "2 atoms", "note": "A reacted structure lies 1.1 eV lower in r²SCAN+rVV10. Its own record lists doubts.", "r²SCAN+rVV10": 0.32, "PBEsol": 0.63, "rev-vdW-DF2": 0.29, "HSE06+D3(BJ)": 0.22}, {"member": "3 atoms", "note": "Its own record lists doubts.", "r²SCAN+rVV10": 0.42}, {"member": "4 atoms", "note": "A reacted structure lies 0.8 eV lower in r²SCAN+rVV10. Its own record lists doubts.", "r²SCAN+rVV10": 0.07, "PBEsol": 0.18, "rev-vdW-DF2": -0.23, "HSE06+D3(BJ)": 0.21}, {"member": "5 atoms", "note": "A reacted structure lies 0.9 eV lower in r²SCAN+rVV10. Its own record lists doubts.", "r²SCAN+rVV10": -0.49, "PBEsol": -0.24, "rev-vdW-DF2": -0.25}, {"member": "6 atoms", "note": "Its own record lists doubts.", "r²SCAN+rVV10": -2.13, "PBEsol": -1.48, "rev-vdW-DF2": -1.91, "HSE06+D3(BJ)": -2.14}], "agreement": {"margin": 0.05, "all methods": {"on_each_member's_sign": {"agree": 3, "disagree": 1}, "on_each_pair's_order": {"agree": 4, "disagree": 0, "too_close_to_tell": 2}}, "PBEsol against r²SCAN+rVV10": {"on_each_member's_sign": {"agree": 4, "disagree": 0}, "on_each_pair's_order": {"agree": 6, "disagree": 0}, "mean_difference": 0.33, "mean_absolute_difference_as_percent_of_the_mean_size": 43.9, "mean_absolute_difference_in_changes_between_members_as_percent_of_their_mean_size": 21.2}, "rev-vdW-DF2 against r²SCAN+rVV10": {"on_each_member's_sign": {"agree": 3, "disagree": 1}, "on_each_pair's_order": {"agree": 5, "disagree": 0, "too_close_to_tell": 1}, "mean_difference": 0.0325, "mean_absolute_difference_as_percent_of_the_mean_size": 26.2, "mean_absolute_difference_in_changes_between_members_as_percent_of_their_mean_size": 23.6}, "HSE06+D3(BJ) against r²SCAN+rVV10": {"on_each_member's_sign": {"agree": 3, "disagree": 0}, "on_each_pair's_order": {"agree": 2, "disagree": 0, "too_close_to_tell": 1}, "mean_difference": 0.01, "mean_absolute_difference_as_percent_of_the_mean_size": 9.9, "mean_absolute_difference_in_changes_between_members_as_percent_of_their_mean_size": 9.8}}}, {"quantity": "binding of the last atom, against a lone adatom, in eV", "methods_and_checks": ["Slab DFT in our DFT code, on the lowest flat and heaped clusters that a search with learned potentials and DFT found. Each semilocal method relaxed those, and any hybrid's or VASP's values are single points. A positive binding is a gain. One that breaks or much stretches a bond of the slab counts as reacted, and is used only where no other was found, or where most clusters react. A cluster is heaped if an atom sits on top of others, or stands over 1.2 Å above one and clearly further from the slab, so an upright one counts. Any other is called flat, and can be tilted, puckered or even three-dimensional. Either may be a saddle. This method missed our own marks against measurements. In r²SCAN+rVV10, dimers' binding on metals had a median error of 47% (0.09 eV; always guessing the measured median gives 34%), too strong in 6 of 14, with the right sign in 10 of 11 changes over 0.1 eV. Lone atoms' binding, nearly all on metals, had a median error of 26% (0.53 eV; always guessing the measured median gives 15%), too strong in 21 of 26, with the right sign in 48 of 62 changes over 0.1 eV. Whether the flat cluster of six is the lower gave the observed wetting in 50 of 59 pairs, and wrongly said 'wets' in 9 and 'does not wet' in 0, while guessing that metals alone are wetted gets 50. No nitride, silica or passivated face was among these. The search can miss a form's lowest cluster, and the slab, its mesh or a sheet's cell can be too small. A search of twice the effort from another seed, on 25 random pairs whose surface mostly stays intact, ended over 0.1 eV lower for 8 of 129 structures and as much higher for 1 (by at most 1.2 eV, or 11% of that one's binding against free atoms). It found 6 forms that the first hadn't, and missed 3. With a denser mesh (and a metal one layer thicker) or a wider sheet, the binding per atom of 12 clusters of four against free atoms moved by at most 0.09 eV (2%). Heaped less flat moved by at most 0.11 eV (10% of its mean size), but for one case whose new search missed the lowest heap, by 2.0 eV."], "members": [{"member": "2 atoms", "note": "A reacted structure lies 1.1 eV lower in r²SCAN+rVV10. Its own record lists doubts.", "r²SCAN+rVV10": 0.73, "PBEsol": 0.79, "rev-vdW-DF2": 0.76, "HSE06+D3(BJ)": 0.34}, {"member": "3 atoms", "note": "Its own record lists doubts.", "r²SCAN+rVV10": 1.97}, {"member": "4 atoms", "note": "A reacted structure lies 0.8 eV lower in r²SCAN+rVV10. Its own record lists doubts.", "r²SCAN+rVV10": 1.76}, {"member": "5 atoms", "note": "A reacted structure lies 0.9 eV lower in r²SCAN+rVV10. Its own record lists doubts.", "r²SCAN+rVV10": 1.94, "PBEsol": 1.74, "rev-vdW-DF2": 1.74}, {"member": "6 atoms", "note": "Its own record lists doubts.", "r²SCAN+rVV10": 2.47, "PBEsol": 2.52, "rev-vdW-DF2": 2.64}], "agreement": {"margin": 0.05, "all methods": {"on_each_member's_sign": {"agree": 3, "disagree": 0}, "on_each_pair's_order": {"agree": 3, "disagree": 0}}, "PBEsol against r²SCAN+rVV10": {"on_each_member's_sign": {"agree": 3, "disagree": 0}, "on_each_pair's_order": {"agree": 3, "disagree": 0}, "mean_difference": -0.03, "mean_absolute_difference_as_percent_of_the_mean_size": 6.0, "mean_absolute_difference_in_changes_between_members_as_percent_of_their_mean_size": 14.9}, "rev-vdW-DF2 against r²SCAN+rVV10": {"on_each_member's_sign": {"agree": 3, "disagree": 0}, "on_each_pair's_order": {"agree": 3, "disagree": 0}, "mean_difference": 0.0, "mean_absolute_difference_as_percent_of_the_mean_size": 7.8, "mean_absolute_difference_in_changes_between_members_as_percent_of_their_mean_size": 21.3}}}, {"quantity": "energy per atom over the bulk metal, in eV", "methods_and_checks": ["Slab DFT in our DFT code, on the lowest flat and heaped clusters that a search with learned potentials and DFT found. Each semilocal method relaxed those, and any hybrid's or VASP's values are single points. A positive binding is a gain. One that breaks or much stretches a bond of the slab counts as reacted, and is used only where no other was found, or where most clusters react. A cluster is heaped if an atom sits on top of others, or stands over 1.2 Å above one and clearly further from the slab, so an upright one counts. Any other is called flat, and can be tilted, puckered or even three-dimensional. Either may be a saddle. This method missed our own marks against measurements. In r²SCAN+rVV10, dimers' binding on metals had a median error of 47% (0.09 eV; always guessing the measured median gives 34%), too strong in 6 of 14, with the right sign in 10 of 11 changes over 0.1 eV. Lone atoms' binding, nearly all on metals, had a median error of 26% (0.53 eV; always guessing the measured median gives 15%), too strong in 21 of 26, with the right sign in 48 of 62 changes over 0.1 eV. Whether the flat cluster of six is the lower gave the observed wetting in 50 of 59 pairs, and wrongly said 'wets' in 9 and 'does not wet' in 0, while guessing that metals alone are wetted gets 50. No nitride, silica or passivated face was among these. The search can miss a form's lowest cluster, and the slab, its mesh or a sheet's cell can be too small. A search of twice the effort from another seed, on 25 random pairs whose surface mostly stays intact, ended over 0.1 eV lower for 8 of 129 structures and as much higher for 1 (by at most 1.2 eV, or 11% of that one's binding against free atoms). It found 6 forms that the first hadn't, and missed 3. With a denser mesh (and a metal one layer thicker) or a wider sheet, the binding per atom of 12 clusters of four against free atoms moved by at most 0.09 eV (2%). Heaped less flat moved by at most 0.11 eV (10% of its mean size), but for one case whose new search missed the lowest heap, by 2.0 eV."], "members": [{"member": "2 atoms", "note": "A reacted structure lies 1.1 eV lower in r²SCAN+rVV10. Its own record lists doubts.", "r²SCAN+rVV10": 4.17, "PBEsol": 4.18, "rev-vdW-DF2": 4.11}, {"member": "3 atoms", "note": "Its own record lists doubts.", "r²SCAN+rVV10": 3.64}, {"member": "4 atoms", "note": "A reacted structure lies 0.8 eV lower in r²SCAN+rVV10. Its own record lists doubts.", "r²SCAN+rVV10": 3.42, "PBEsol": 3.46, "rev-vdW-DF2": 3.26}, {"member": "5 atoms", "note": "A reacted structure lies 0.9 eV lower in r²SCAN+rVV10. Its own record lists doubts.", "r²SCAN+rVV10": 3.26, "PBEsol": 3.34, "rev-vdW-DF2": 3.16}, {"member": "6 atoms", "note": "Its own record lists doubts.", "r²SCAN+rVV10": 3.06, "PBEsol": 3.12, "rev-vdW-DF2": 2.94}], "agreement": {"margin": 0.04, "all methods": {"on_each_member's_sign": {"agree": 4, "disagree": 0}, "on_each_pair's_order": {"agree": 6, "disagree": 0}}, "PBEsol against r²SCAN+rVV10": {"on_each_member's_sign": {"agree": 4, "disagree": 0}, "on_each_pair's_order": {"agree": 6, "disagree": 0}, "mean_difference": 0.0475, "mean_absolute_difference_as_percent_of_the_mean_size": 1.4, "mean_absolute_difference_in_changes_between_members_as_percent_of_their_mean_size": 6.6}, "rev-vdW-DF2 against r²SCAN+rVV10": {"on_each_member's_sign": {"agree": 4, "disagree": 0}, "on_each_pair's_order": {"agree": 6, "disagree": 0}, "mean_difference": -0.11, "mean_absolute_difference_as_percent_of_the_mean_size": 3.2, "mean_absolute_difference_in_changes_between_members_as_percent_of_their_mean_size": 9.2}}}]}